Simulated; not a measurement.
{"formula": "SrAu2F12", "space_group": "P-4m2", "property": "effective masses", "method": {"name": "r²SCAN+rVV10 without spin–orbit coupling or phonons, as the bare bands' conductivity masses, averaged over each edge's carriers at 300 K", "program": "The DFT code and BoltzTraP2 26.3.1"}, "notes": ["A carrier's mass is the harmonic mean over directions.", "The distance to the next band is the least at one k-point, among the states within 0.1 eV of the edge.", "Spin–orbit coupling on its heavy atoms can change the masses markedly.", "The remaining notes are on the crystal's structure and ground state.", "In our tests on compounds of Rh, Ir, Pd, Pt or Au with oxygen or a halogen, the gap in r²SCAN+rVV10 was typically 30 to 50% narrower than HSE06's, which may itself be too wide.", "With spin–orbit coupling a gap in r²SCAN+rVV10 is usually too narrow, so it needn't be nearer the real one than the gap without."], "caution": "Some of these results are doubtful; see the notes after them.", "values": {"electron_mass_mₑ": 1.9, "electron_masses_by_direction_mₑ": {"in the ab plane": 2.1, "along c": 1.5}, "electron_density_of_states_mass_mₑ": 2.8, "effective_density_of_conduction_states_at_300_K_per_cm3": 1.2e+20, "conduction_bottom_at": "M", "distance_to_the_next_conduction_band_eV": 0.0, "hole_mass_mₑ": 4.2, "hole_masses_by_direction_mₑ": {"in the ab plane": 4.3, "along c": 3.8}, "hole_density_of_states_mass_mₑ": 11, "effective_density_of_valence_states_at_300_K_per_cm3": 9.3e+20, "valence_top_at": "M", "distance_to_the_next_valence_band_eV": 0.0}, "structure": {"cell": {"a": 6.08, "c": 6.505}, "sites": [["Sr", "1a", 0, 0, 0], ["Au", "2g", 0, 0.5, 0.2587], ["F", "2g", 0, 0.5, 0.549], ["F", "2g", 0, 0.5, 0.9637], ["F", "8l", 0.2087, 0.2647, 0.2491]], "relaxed_in": "r²SCAN+rVV10", "starting_structure": "a guess, made by putting other elements into another crystal's structure, and relaxing or resizing it with learned potentials"}, "ground_state": {"method": "r²SCAN+rVV10", "program": "dft", "energy_above_hull_meV_per_atom": 0, "magnetic_order": "none"}, "notes_on_the_results": {"notes": ["Two bands meet at the conduction bottom.", "With spin–orbit coupling the valence top is at Γ, so the holes' masses may differ from these."], "on_the_method": {"known_error": "We have no test on bands as narrow as its holes', whose masses depend strongly on the functional, and whose real carriers often hop as small polarons."}}, "run_times": {"this_property": ["r²SCAN+rVV10 single point with band energies (15 atoms, 36 k-points, bands at 30 k-points): 11 s on 4 vCPUs (AMD EPYC).", "r²SCAN+rVV10 single point with band energies, 4 runs (15 atoms, 36 k-points): from 17 s (bands at 163 k-points) to 25 s (bands at 320 k-points) on 16 vCPUs (AMD EPYC), summing to 78 s.", "BoltzTraP2, band interpolation and Boltzmann transport (15 atoms, 8 bands, 414 irreducible k-points): 4 s on 4 vCPUs (AMD EPYC).", "Together these used 22 vCPU-minutes."]}}